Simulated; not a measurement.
{"reaction": "Ni(acac)2 + CH3OH → Ni(CH3O)(acac) + Hacac", "what": "Protolysis in the gas: the CH3O of CH3OH takes the place of acac on Ni, and that leaves with its H.", "abbreviations": {"Hacac": "acetylacetone (enol), C5H8O2", "acac": "acetylacetonate, C5H7O2"}, "about": "One reaction of two uncharged molecules in the gas. The first is a precursor for atomic layer or chemical vapour deposition, a fragment of one or the product of its earlier exchanges, and the other a co-reactant, etchant, by-product or radical that it may meet. Such reactions run where doses overlap, and are only analogues of those on a surface. The reaction was listed by rule, so the same pair may react faster in another way, and its molecules may never have been made. Each is taken as a monomer, though some, such as BH3 and many of Al's, dimerise. Formulas show which atoms are joined, and no multiple bonds.", "method": {"program": "PySCF 2.15.1, in Gaussian basis sets with density fitting. Elements beyond Kr have scalar-relativistic core potentials, and lighter ones no relativity.", "search": "The learned potential OrbMol-v2 searched each molecule's shapes, conformers and spins. It sought the path from random guesses with the bonds half made, and by drawing the free molecules together, and followed each saddle down on both sides. Isomers of one complex are taken to interconvert freely.", "structures": "The lowest few forms of each molecule and the lowest path's saddles were relaxed in ωB97X-D3(BJ), in def2-TZVP with def2-SVP on C and H. So were that path's intermediates, and the reactants' complex and the deepest one where the potential binds them by over 34 kJ/mol, in one whole spin. That functional also gave the harmonic vibrations (by finite differences), the dipoles, the Mayer bond orders and the Hirshfeld charges, whose free atoms are spherical, spin-restricted Hartree–Fock ones. A structure that is marked as repeated is ωB97X-V's instead, as are its vibrations.", "energies": "Single points on those structures in def2-TZVPD, with no counterpoise correction. ωB97M-V is the main method, and each molecule has the spin that is lowest in it. Open shells are unrestricted, and so is a singlet saddle, pair's complex or molecule with a partly filled d shell, where ωB97X-D3(BJ) finds that lower. Those states were tested for stability only in that functional, from which the others start. The d⁰ molecules of Cr, Ru and Os were tested too, unless a doubt says otherwise, but are taken as open shells only where all four functionals prefer that by 8 kJ/mol or more, since exact exchange favours it. Other singlet molecules are restricted and untested. r²SCAN has no exact exchange, and usually puts barriers too low. Spin–orbit coupling is left out, but for the levels of free O, OH and halogen atoms, which are from separate first-order PBE0 runs in our DFT code.", "thermal_terms": "Ideal gases at 1 bar, of rigid rotors with unscaled harmonic vibrations, each in one conformer. The entropy of modes under about 100 cm⁻¹ is damped by Grimme's formula. All the methods share these terms.", "rates": "Transition-state theory from the free reactants over each saddle, with Eckart's tunnelling. That is in series with their meeting, as hard spheres 5 Å across, and with the products' parting, by detailed balance with such a meeting (or for a single product, with its falling apart at kT/h). They're forward rates, in the limit of high pressure, with any complex in a steady state. An error of 10 kJ/mol changes one eightfold at 300 °C. The shared entropies' error can be tenfold too, and isn't in the spread."}, "known_errors": ["Against measurements on small molecules, ωB97M-V missed three of our five marks. Its reaction enthalpies are off by 7 kJ/mol on average (8%) in 27 cases with no transition metal, which passed, and by 20 (24%) in 14 with one, which missed. Its 16 rates of abstraction are off threefold on average, which passed. Its 12 other rates are off twentyfold, and their changes between like cases by 106%, which missed. The worst are its only two of transition metals: Ti(NMe2)4 with NH3 is ten million times too slow, for no known reason, and Fe(CO)4 with H2, which changes spin, 20,000 times too fast. Its 20 activation energies are off by 7 kJ/mol (42%), which missed. In that order CCSD(T), which lacks that Ti case, is off by 6%, 16%, elevenfold, eightfold and 21%. Four more cases have no calculated rate. Nearly all the rates are of silanes and germanes, and none is of Mo, W, Ru, Rh or Ir, nor of an exchange between centres, a silylation, an addition to an oxo or a transfer of O.", "In 47 random cases with a rate, most of them small, a separate search from other random starts gave one over ten times higher in 1 (2%), by 300,000 times, and over ten times lower in 2.", "DFT refines only the potential's lowest saddle for a stage, unless that fails. "], "molecules": {"Ni(acac)2": {"spin": "triplet", "other_spins_over_it_kJ_mol": {"singlet": {"ωB97M-V": 2.5, "PW6B95-D3(BJ)": -3.7, "PBE0-D3(BJ)": 3.9, "r²SCAN-D4": -16.6}}, "reacting_bonds": ["Ni–O 1.93 Å, order 0.53; summed over that group's 2 donor atoms, 1.03"], "charges_e": ["Ni +0.42"], "dipole_D": 0.79, "symmetry_number": 2}, "CH3OH": {"spin": "singlet", "reacting_bonds": ["H–O 0.96 Å, order 0.98"], "dipole_D": 1.78, "symmetry_number": 1}, "Ni(CH3O)(acac)": {"spin": "triplet", "other_spins_over_it_kJ_mol": {"singlet, as one determinant that mixes spins (⟨S²⟩ is 0.72 in ωB97M-V), so the pure spin's gap can be twice this": {"ωB97M-V": 37.1, "PW6B95-D3(BJ)": 30.4, "PBE0-D3(BJ)": 33.0, "r²SCAN-D4": 26.2}}, "reacting_bonds": ["Ni–O 1.75 Å, order 1.02"], "charges_e": ["Ni +0.42"], "dipole_D": 3.73, "symmetry_number": 1}, "Hacac": {"spin": "singlet", "reacting_bonds": ["H–O 1.01 Å, order 0.86"], "dipole_D": 3.23, "symmetry_number": 1}}, "reaction_enthalpy_at_298_K_kJ_mol": {"ωB97M-V": 105.5, "PW6B95-D3(BJ)": 101.6, "PBE0-D3(BJ)": 99.0, "r²SCAN-D4": 94.6, "range": "10.9 kJ/mol, 11% of their mean size", "signs": "agree"}, "of_which_zero_point_kJ_mol": 0.7, "reaction_entropy_at_298_K_J_mol_K": 27.5, "ωB97M-V_reaction_free_energy_at_1_bar_kJ_mol": {"100 °C": 95.0, "200 °C": 92.2, "300 °C": 89.3, "400 °C": 86.5}, "paths": [{"whole_spin": "triplet", "tries": 72, "path": "The lowest found. A lower one may exist.", "stages": [{"no_barrier": "On the potential the free products can fall together into the reactants' complex with no barrier. ωB97X-D3(BJ) single points at 18 places on that approach, from -6 to -160 kJ/mol over those molecules in their lowest spins, show none over 4 kJ/mol, though one between two of them wouldn't show, and that functional and basis tend to bind more than ωB97M-V does."}]}], "rates": {"no_saddle": "The methods enter only by the reaction's free energy, so their agreement says nothing of the rate's error.", "°C": [100, 200, 300, 400], "log10_rate_constant_cm3_per_molecule_and_s": {"ωB97M-V": [-22.9, -19.7, -17.6, -16.1], "PW6B95-D3(BJ)": [-22.3, -19.3, -17.3, -15.9], "PBE0-D3(BJ)": [-22.0, -19.0, -17.0, -15.6], "r²SCAN-D4": [-21.3, -18.5, -16.6, -15.3], "range": [1.6, 1.2, 1.0, 0.8]}, "ωB97M-V_log10_chance_per_collision": [-13.5, -10.4, -8.3, -6.9], "ωB97M-V_limited_at_300_°C_by": "the products' parting, so this is only a ceiling, and the need to line up can make the real rate far lower"}, "doubts": ["Some of these results are doubtful; see the notes after them."], "notes_on_the_results": {"doubts": ["Ni(acac)2 is lower as a singlet in PW6B95-D3(BJ) (4 kJ/mol) and r²SCAN-D4 (17 kJ/mol), but every method's values are for the triplet."]}, "run_times": ["search over shapes, conformers and spins, with the learned potential OrbMol-v2 (29 atoms): 203 s on 16 vCPUs (AMD EPYC).", "ωB97X-D3(BJ) relaxations and vibrations, and single points in four functionals, in PySCF (29 atoms): 9,470 s on 16 vCPUs (AMD EPYC).", "search over shapes, conformers and spins, with the learned potential OrbMol-v2, 3 runs (6 to 20 atoms): 12 to 164 s each on 4 vCPUs (AMD EPYC).", "ωB97X-D3(BJ) relaxations and vibrations, and single points in four functionals, in PySCF (6 atoms): 31 s on 4 vCPUs (AMD EPYC).", "ωB97X-D3(BJ) relaxations and vibrations, and single points in four functionals, in PySCF, 2 runs (15 to 20 atoms): 399 to 5,889 s each on 8 vCPUs (AMD EPYC).", "search for a reaction's path, with the learned potential OrbMol-v2 (35 atoms): 819 s on 16 vCPUs (Intel Xeon).", "ωB97X-D3(BJ) single points along a path, in PySCF (35 atoms): 8,320 s on 32 vCPUs (AMD EPYC).", "ωB97X-D3(BJ) relaxation of a complex, its vibrations, and single points in four functionals, in PySCF (35 atoms): 15,218 s on 32 vCPUs (AMD EPYC).", "ωB97X-V relaxation of a complex, its vibrations, and single points in four functionals, in PySCF (35 atoms): 15,229 s on 32 vCPUs (AMD EPYC)."]}